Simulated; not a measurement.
{"material": "Pm-3m PrHg(110) on R-3c Ba₃W₂O₉(11-23)", "family": "metals on semiconductors and insulators", "design": {"substrate": "Ba3W2O9", "film": "PrHg", "fit": 1}, "method": "One abrupt interface between two stoichiometric slabs in vacuum, at 0 K, with the film strained to the substrate. Indices are on the axes of each space group's standard setting. Each crystal was relaxed beforehand in r²SCAN+rVV10 in VASP. The learned potential PET-MAD ranked its faces and endings, and with D3 chose the arrangement, and but for magnetic metals and some other magnets set the film's thinning and inner displacements and each slab's far face, which DFT holds as they are. r²SCAN+rVV10 in our DFT code (PAW, 480 eV, dipole correction) relaxed up to 6 Å on each side of the interface, and the same atoms of each slab alone, for up to three pairs of endings. The values are those of the pair with the highest work of separation less the cost of its two cuts, which is the potential's less what the bare slabs gain in DFT. Band edges are those of the unstrained bulk crystals in HSE06, plus any spin–orbit shift from r²SCAN in VASP, lined up by the atoms' potentials in each slab's middle, and followed to the interface along any field there.", "check_against_measurements": {"summary": "The barriers were compared with published measurements on 249 pairs, whatever face was measured and with a pair's two barriers related by its measured gap, and were 0.45 eV off for electrons and 0.53 for holes (root mean square), with the largest misses on wide gaps. Their differences between two substrates under one metal beat predicting none, though for electrons only narrowly without the gaps of over 5 eV, but those between two metals on one substrate didn't: they were 0.44 eV off against 0.38, though 70% of those measured at 0.2 eV or more had the right sign. The works were compared with those of 62 pairs, mostly from liquid drops on ceramics or glass and then raised by 28% (the median by which the solid metals' calculated surface energies exceed their liquids' measured surface tensions), and were 0.76 J/m² too high on average, most of all on nitrides, SiC and diamond, and their differences were worse than predicting none (1.04 against 0.54 J/m²). The dipole is unchecked. Where two metals' barriers were calculated to differ by 0.65 eV or more, the measured difference was typically a third of that, so a ranking of metals is the calculation's, and may not hold in real contacts. The 25 electron barriers that were calculated at 0.6 eV or less, with 1.5 eV or more for holes, were 0.5 eV too low on average. About a fifth of the library was added after this comparison: most of its magnets, ordered alloys and semimetals, every crystal of over 24 atoms, and those with Pr, Nd or a noble gas. Eleven electron barriers with those metals, seven of them Cr's, were then 0.77 eV off, or 0.43 without Cr on BN, which was 2.2 eV too low. Three more were stopped unfinished.", "properties": {"electron barrier": {"bar": "missed, with an error in a change of substrate of 0.63 eV, against a bar of 0.40 and 1.31 for predicting no change", "least_change_taken_as_resolved": "0.65 eV"}, "hole barrier": {"bar": "missed, with an error in a change of substrate of 0.80 eV, against a bar of 0.40 and 1.71 for predicting no change", "least_change_taken_as_resolved": "0.8 eV"}}, "failed": {"a barrier's change between two metals on one substrate": "an error of 0.44 eV, against a bar of 0.40 and 0.38 for predicting no change", "work of separation": "an error in a change of 1.04 J/m², against a bar of 0.45 and 0.54 for predicting no change"}}, "known_limit": "Against measurements of liquid metals on crystals with a gap, this method's works of separation did worse than predicting no change. They are those of ideal, clean faces, and can be many times the measured ones, above all on diamond, SiC and nitrides.", "warnings": ["The 4f electrons of Pr are held in the core, as for a trivalent atom, by pslibrary's PAW files with an added f projector that was set by agreement with VASP.", "Only those faces of Ba₃W₂O₉ that have small cells were tried, so it may have one of lower energy.", "Nothing tests how far the two crystals would react in time, or whether this interface could be grown. Other faces, endings or oxygen contents can give very different values."], "caution": "Some of these results are doubtful; see the notes after them.", "substrate": {"formula": "Ba3W2O9", "space_group": "R-3c", "lattice_lengths_A": [10.1, 10.1, 13.839], "face": "(11-23)", "cells_in_the_ending": 1, "outer_planes_before_relaxing": "O, WO₅ at 0.7 Å, Ba₃WO₃ at 1.8 Å, Ba₃WO₃ at 2.3 Å (the cut goes through a plane of WO₆, and leaves it partly filled, with O)", "on_the_relaxed_bare_face": "each element's outermost atom lies at a depth of 0.0 Å for O, 1.1 Å for W and 1.6 Å for Ba", "hse06_gap_eV": 4.92, "r2scan_rvv10_gap_without_spin_orbit_coupling_eV": 3.89, "spin_orbit_coupling_included": true, "bare_ionisation_energy_eV": 7.41, "bare_electron_affinity_eV": 2.49}, "film": {"formula": "PrHg", "space_group": "Pm-3m", "lattice_lengths_A": [3.825, 3.825, 3.825], "face": "(110)", "cells_in_the_ending": 1, "outer_planes_before_relaxing": "PrHg, PrHg at 2.7 Å", "on_the_relaxed_bare_face": "each element's outermost atom lies at a depth of 0.0 Å for Pr and 0.2 Å for Hg", "note": "The lattice lengths are the unstrained crystal's, and the bare levels the strained film's.", "bare_work_function_eV": 3.36}, "fit": "6 cells of PrHg(110) on 1 of Ba₃W₂O₉(11-23), with [001] along [01-1-1], in 119.7 Å² and 228 atoms; the film is strained by +0.2% and −3.8% in the plane and +2.4% along its normal", "values": {"electron_barrier_eV": 0.44, "hole_barrier_eV": 4.49, "work_of_separation_J_per_m2": 1.3, "shortest_distance_across_A": 2.32, "interface_dipole_eV": 0.44}, "standard_errors": {}, "definitions": {"electron_barrier_eV": "The substrate's conduction edge less the Fermi level.", "hole_barrier_eV": "The Fermi level less the substrate's valence edge.", "work_of_separation_J_per_m2": "The energy to part the interface into two relaxed slabs, with the film still strained.", "shortest_distance_across_A": "The shortest distance between an atom of the substrate and one of the film.", "interface_dipole_eV": "How far joining raises the film's levels against the substrate's, from where a common vacuum level puts them."}, "search": ["the learned potential PET-MAD, with D3's dispersion, relaxed 32 placings, and has a work of separation of 1.56 J/m² for this one", "Ba₃W₂O₉ ends, before relaxing and in one cell of its face, in O, WO₅ at 0.7 Å, Ba₃WO₃ at 1.8 Å, Ba₃WO₃ at 2.3 Å (the cut goes through a plane of WO₆, and leaves it partly filled, with O)", "PrHg ends, before relaxing and in one cell of its face, in PrHg, PrHg at 2.7 Å", "the potential has no spin, and was given La in place of Pr"], "other_endings": [], "bonding": "shortest distance across 2.32 Å (Pr–O, the film's atom first); contacts within 1.17 times their covalent radii and 0.7 Å of both atoms' shortest: Pr–O 11.7 per nm² at 2.32–2.76 Å, Hg–W 0.8 per nm² at 2.77 Å, Hg–Ba 1.7 per nm² at 3.59–3.65 Å", "structure": {"cell_A": [[7.435, 0.0, 0.0], [-0.575, 16.093, 0.0], [0.0, 0.0, 48.0]], "symbols": "O W O O O O O Ba O Ba Ba W O O O O W Ba Ba O Ba O O O O O O W W O O O O O O Ba O Ba Ba W O O O O W Ba Ba O Ba O O O O O O W W O O O O O O Ba O Ba Ba W O O O O W Ba Ba O Ba O O O O O O W W O O O O O O Ba O Ba Ba W O O O O W Ba Ba O Ba O O O O O O W W O O O O O O Ba O Ba Ba W O O O O W Ba Ba O Ba O O O O O O W W O O O O O O Ba O Ba Ba W O O O O W Ba Ba O Ba O O O O O W O Pr Hg Pr Hg Pr Hg Pr Hg Pr Hg Pr Hg Pr Hg Pr Hg Pr Hg Pr Hg Pr Hg Pr Hg Pr Hg Pr Hg Pr Hg Pr Hg Pr Hg Pr Hg Pr Hg Pr Hg Pr Hg Pr Hg Pr Hg Pr Hg Pr Hg Pr Hg Pr Hg Pr Hg Pr Hg Pr Hg", "substrate_atoms": 168, "positions_from_the_learned_potential_A": [[3.88, 14.63, 6.53], [2.54, 15.01, 7.63], [2.79, 0.66, 7.75], [1.09, 14.01, 7.4], [3.67, 3.43, 7.81], [4.86, 6.16, 8.01], [-0.32, 11.53, 8.23], [5.94, 13.72, 8.07], [4.73, 10.42, 8.63], [3.36, 8.24, 9.2], [1.24, 2.84, 8.94], [4.27, 4.71, 8.89], [7.2, 0.21, 9.02], [2.37, 5.43, 9.12], [0.39, 9.07, 8.96], [3.26, 14.51, 9.21], [6.4, 10.2, 9.35], [7.0, 6.66, 9.74], [1.84, 12.05, 9.57], [5.88, 3.95, 9.4], [4.69, 1.32, 9.7], [3.37, 3.56, 10.54], [4.35, 5.9, 10.66], [5.69, 8.72, 10.41], [6.91, 11.18, 10.81], [2.02, 0.73, 10.65], [0.39, 14.21, 10.54], [-0.16, 15.94, 10.67], [2.47, 5.32, 11.18], [1.94, 7.06, 11.25], [0.88, 4.43, 11.17], [2.9, 9.93, 11.28], [4.11, 12.49, 11.36], [6.99, 1.62, 11.35], [5.44, 15.37, 11.32], [5.59, 3.98, 12.31], [4.51, 1.24, 12.4], [2.7, 14.68, 12.47], [0.4, 9.36, 12.47], [3.61, 11.14, 12.45], [6.71, 6.64, 12.49], [1.71, 11.99, 12.55], [0.01, 15.85, 12.77], [3.06, 5.02, 12.87], [6.11, 0.57, 12.92], [6.45, 13.12, 12.8], [1.82, 2.37, 12.95], [5.18, 10.41, 12.97], [4.18, 7.73, 12.99], [2.72, 10.13, 14.04], [3.72, 12.48, 14.04], [5.04, 15.32, 14.04], [6.74, 1.84, 14.05], [1.5, 7.25, 14.14], [0.4, 4.63, 14.15], [-0.09, 6.38, 14.16], [1.81, 11.91, 14.62], [1.33, 13.65, 14.64], [0.22, 11.04, 14.65], [2.99, 0.35, 14.74], [4.12, 2.96, 14.74], [6.44, 8.15, 14.75], [5.44, 5.8, 14.75], [4.99, 10.55, 15.79], [3.94, 7.84, 15.79], [2.72, 5.15, 15.82], [-0.12, 15.93, 15.82], [3.63, 1.62, 15.86], [6.14, 13.22, 15.89], [1.72, 2.44, 15.95], [0.0, 6.34, 16.24], [2.45, 11.64, 16.3], [5.53, 7.15, 16.32], [6.44, 3.62, 16.37], [1.27, 8.94, 16.37], [5.22, 0.94, 16.4], [3.6, 14.31, 16.4], [2.72, 0.62, 17.44], [3.72, 2.97, 17.44], [5.04, 5.81, 17.45], [6.17, 8.42, 17.45], [0.93, 13.83, 17.54], [-0.18, 11.21, 17.55], [6.77, 12.96, 17.57], [1.81, 2.4, 18.03], [1.33, 4.14, 18.04], [0.22, 1.53, 18.05], [2.42, 6.94, 18.14], [3.54, 9.55, 18.15], [5.86, 14.74, 18.15], [4.86, 12.39, 18.15], [4.99, 1.04, 19.19], [3.36, 14.42, 19.2], [2.15, 11.73, 19.23], [-0.12, 6.42, 19.23], [3.06, 8.21, 19.27], [6.14, 3.71, 19.3], [1.15, 9.02, 19.36], [6.87, 12.92, 19.64], [2.45, 2.13, 19.71], [4.96, 13.74, 19.73], [5.86, 10.21, 19.77], [0.69, 15.52, 19.77], [4.65, 7.52, 19.8], [3.6, 4.8, 19.81], [2.15, 7.21, 20.85], [3.15, 9.55, 20.85], [4.47, 12.4, 20.85], [5.59, 15.0, 20.86], [0.93, 4.32, 20.95], [7.26, 1.7, 20.96], [6.77, 3.45, 20.97], [1.24, 8.98, 21.43], [0.75, 10.73, 21.45], [7.08, 8.11, 21.46], [1.84, 13.52, 21.55], [3.54, 0.04, 21.56], [5.86, 5.23, 21.56], [4.86, 2.88, 21.56], [4.46, 7.65, 22.46], [3.32, 4.96, 22.66], [2.18, 2.19, 22.47], [6.79, 12.96, 22.52], [2.49, 14.79, 22.67], [5.54, 10.33, 22.8], [0.58, 15.58, 22.87], [6.88, 3.39, 23.07], [1.9, 8.7, 23.12], [4.92, 4.24, 23.09], [5.93, 0.64, 23.02], [0.71, 6.01, 23.09], [4.1, 14.1, 23.15], [3.07, 11.4, 23.07], [1.66, 13.76, 24.31], [3.21, 0.04, 24.27], [4.43, 2.91, 24.25], [5.58, 5.46, 24.28], [0.34, 10.85, 24.41], [6.64, 8.31, 24.4], [6.13, 10.04, 24.47], [0.78, 15.54, 24.92], [0.82, 1.18, 24.99], [6.63, 14.67, 25.09], [1.8, 4.08, 25.13], [2.98, 6.69, 25.53], [5.37, 11.85, 25.15], [4.3, 9.53, 25.15], [4.04, 14.25, 25.81], [2.88, 11.58, 26.39], [1.64, 8.88, 25.82], [6.71, 3.3, 25.7], [2.04, 5.36, 26.38], [5.34, 0.97, 26.42], [0.48, 6.32, 26.18], [6.43, 9.92, 26.67], [1.54, 15.29, 26.61], [4.52, 10.88, 26.74], [5.35, 7.14, 26.52], [0.33, 12.51, 26.45], [3.67, 4.79, 27.26], [2.98, 1.99, 26.47], [1.21, 4.51, 27.92], [4.01, 9.42, 27.86], [5.36, 12.12, 27.87], [7.31, 2.11, 27.9], [-0.44, 15.61, 28.66], [6.19, 0.66, 28.02], [4.34, 15.11, 28.3], [6.58, 4.03, 41.47], [1.1, 1.35, 41.11], [6.68, 1.36, 38.35], [1.03, 4.05, 38.73], [6.59, 4.05, 35.6], [1.11, 1.37, 35.6], [6.66, 1.07, 32.67], [0.95, 3.96, 32.59], [6.91, 3.82, 29.55], [1.53, 1.68, 30.42], [6.2, 14.76, 41.47], [0.72, 12.08, 41.11], [6.3, 12.09, 38.35], [0.65, 14.78, 38.73], [6.21, 14.78, 35.6], [0.73, 12.1, 35.6], [6.23, 12.23, 32.84], [0.8, 14.76, 32.29], [5.83, 13.88, 29.62], [1.0, 12.08, 30.09], [6.39, 9.39, 41.47], [0.91, 6.71, 41.11], [6.49, 6.72, 38.35], [0.84, 9.41, 38.73], [6.4, 9.41, 35.6], [0.92, 6.73, 35.6], [6.62, 6.73, 32.86], [0.56, 9.49, 32.28], [6.27, 9.89, 29.21], [0.52, 7.03, 29.96], [2.87, 4.03, 41.47], [4.82, 1.35, 41.11], [2.97, 1.36, 38.35], [4.75, 4.05, 38.73], [2.87, 4.05, 35.6], [4.83, 1.37, 35.6], [3.11, 1.44, 32.93], [4.94, 4.05, 32.39], [3.02, 4.55, 29.54], [4.58, 1.66, 30.09], [2.48, 14.76, 41.47], [4.44, 12.08, 41.11], [2.58, 12.09, 38.35], [4.36, 14.78, 38.73], [2.49, 14.78, 35.6], [4.44, 12.1, 35.6], [2.41, 11.97, 33.06], [4.01, 14.68, 32.31], [2.07, 15.13, 29.16], [3.88, 11.84, 30.53], [2.67, 9.39, 41.47], [4.63, 6.71, 41.11], [2.78, 6.72, 38.35], [4.56, 9.41, 38.73], [2.68, 9.41, 35.6], [4.64, 6.73, 35.6], [2.77, 6.69, 32.79], [4.66, 9.35, 32.58], [2.77, 9.06, 29.83], [5.01, 6.82, 30.21]], "relaxed_positions_A": [[3.88, 14.63, 6.53], [2.54, 15.01, 7.63], [2.79, 0.66, 7.75], [1.09, 14.01, 7.4], [3.67, 3.43, 7.81], [4.86, 6.16, 8.01], [-0.32, 11.53, 8.23], [5.94, 13.72, 8.07], [4.73, 10.42, 8.63], [3.36, 8.24, 9.2], [1.24, 2.84, 8.94], [4.27, 4.71, 8.89], [7.2, 0.21, 9.02], [2.37, 5.43, 9.12], [0.39, 9.07, 8.96], [3.26, 14.51, 9.21], [6.4, 10.2, 9.35], [7.0, 6.66, 9.74], [1.84, 12.05, 9.57], [5.88, 3.95, 9.4], [4.69, 1.32, 9.7], [3.37, 3.56, 10.54], [4.35, 5.9, 10.66], [5.69, 8.72, 10.41], [6.91, 11.18, 10.81], [2.02, 0.73, 10.65], [0.39, 14.21, 10.54], [-0.16, 15.94, 10.67], [2.47, 5.32, 11.18], [1.94, 7.06, 11.25], [0.88, 4.43, 11.17], [2.9, 9.93, 11.28], [4.11, 12.49, 11.36], [6.99, 1.62, 11.35], [5.44, 15.37, 11.32], [5.59, 3.98, 12.31], [4.51, 1.24, 12.4], [2.7, 14.68, 12.47], [0.4, 9.36, 12.47], [3.61, 11.14, 12.45], [6.71, 6.64, 12.49], [1.71, 11.99, 12.55], [0.01, 15.85, 12.77], [3.06, 5.02, 12.87], [6.11, 0.57, 12.92], [6.45, 13.12, 12.8], [1.82, 2.37, 12.95], [5.18, 10.41, 12.97], [4.18, 7.73, 12.99], [2.72, 10.13, 14.04], [3.72, 12.48, 14.04], [5.04, 15.32, 14.04], [6.74, 1.84, 14.05], [1.5, 7.25, 14.14], [0.4, 4.63, 14.15], [-0.09, 6.38, 14.16], [1.81, 11.91, 14.62], [1.33, 13.65, 14.64], [0.22, 11.04, 14.65], [2.99, 0.35, 14.74], [4.12, 2.96, 14.74], [6.44, 8.15, 14.75], [5.44, 5.8, 14.75], [4.99, 10.55, 15.79], [3.94, 7.84, 15.79], [2.72, 5.15, 15.82], [-0.12, 15.93, 15.82], [3.63, 1.62, 15.86], [6.14, 13.22, 15.89], [1.72, 2.44, 15.95], [0.0, 6.34, 16.24], [2.45, 11.64, 16.3], [5.53, 7.15, 16.32], [6.44, 3.62, 16.37], [1.27, 8.94, 16.37], [5.22, 0.94, 16.4], [3.6, 14.31, 16.4], [2.72, 0.62, 17.44], [3.72, 2.97, 17.44], [5.04, 5.81, 17.45], [6.17, 8.42, 17.45], [0.93, 13.83, 17.54], [-0.18, 11.21, 17.55], [6.77, 12.96, 17.57], [1.81, 2.4, 18.03], [1.33, 4.14, 18.04], [0.22, 1.53, 18.05], [2.42, 6.94, 18.14], [3.54, 9.55, 18.15], [5.86, 14.74, 18.15], [4.86, 12.39, 18.15], [4.99, 1.04, 19.19], [3.36, 14.42, 19.2], [2.15, 11.73, 19.23], [-0.12, 6.42, 19.23], [3.06, 8.21, 19.27], [6.14, 3.71, 19.3], [1.15, 9.02, 19.36], [6.87, 12.92, 19.64], [2.45, 2.13, 19.71], [4.96, 13.74, 19.73], [5.86, 10.21, 19.77], [0.69, 15.52, 19.77], [4.65, 7.52, 19.8], [3.6, 4.8, 19.81], [2.15, 7.21, 20.85], [3.15, 9.55, 20.85], [4.47, 12.4, 20.85], [5.59, 15.0, 20.86], [0.93, 4.32, 20.95], [7.26, 1.7, 20.96], [6.77, 3.45, 20.97], [1.24, 8.98, 21.43], [0.75, 10.73, 21.45], [7.08, 8.11, 21.46], [1.84, 13.52, 21.55], [3.54, 0.04, 21.56], [5.86, 5.23, 21.56], [4.86, 2.88, 21.56], [4.49, 7.71, 22.61], [3.32, 4.93, 22.63], [2.15, 2.19, 22.63], [6.76, 12.9, 22.67], [2.49, 14.78, 22.67], [5.5, 10.31, 22.79], [0.59, 15.61, 22.88], [6.87, 3.39, 23.05], [1.91, 8.68, 23.09], [4.91, 4.24, 23.1], [5.93, 0.64, 23.14], [0.67, 6.06, 23.19], [4.12, 14.13, 23.14], [3.06, 11.37, 23.24], [1.67, 13.79, 24.29], [3.24, 0.06, 24.26], [4.46, 2.88, 24.24], [5.56, 5.45, 24.26], [0.42, 10.83, 24.38], [6.67, 8.25, 24.36], [6.16, 10.04, 24.5], [0.82, 15.55, 24.96], [0.86, 1.21, 25.01], [6.66, 14.71, 25.09], [1.85, 3.97, 25.05], [2.96, 6.63, 25.42], [5.46, 12.0, 24.94], [4.27, 9.32, 25.05], [4.1, 14.16, 25.84], [3.01, 11.52, 26.08], [1.65, 8.83, 25.86], [6.74, 3.34, 25.8], [2.08, 5.26, 26.28], [5.49, 0.93, 26.36], [0.46, 6.12, 26.03], [6.59, 9.81, 26.67], [1.6, 15.29, 26.63], [4.7, 10.79, 26.45], [5.37, 7.12, 26.47], [0.48, 12.44, 26.41], [3.73, 4.7, 27.12], [3.08, 1.97, 26.5], [1.28, 4.43, 27.84], [4.14, 9.54, 27.85], [5.43, 12.06, 27.71], [7.24, 2.15, 28.0], [-0.36, 15.62, 28.62], [6.23, 0.62, 28.03], [4.41, 15.14, 28.25], [6.64, 4.0, 41.24], [1.16, 1.32, 40.88], [6.74, 1.33, 38.12], [1.09, 4.02, 38.5], [6.65, 4.02, 35.37], [1.17, 1.34, 35.37], [6.76, 1.08, 32.46], [1.06, 3.92, 32.62], [6.99, 3.92, 29.61], [1.62, 1.7, 30.28], [6.26, 14.73, 41.24], [0.78, 12.05, 40.88], [6.36, 12.06, 38.12], [0.71, 14.75, 38.5], [6.27, 14.75, 35.37], [0.79, 12.07, 35.37], [6.27, 12.19, 32.7], [0.82, 14.7, 32.19], [5.94, 13.77, 29.43], [1.07, 12.0, 29.91], [6.45, 9.36, 41.24], [0.97, 6.68, 40.88], [6.55, 6.69, 38.12], [0.9, 9.38, 38.5], [6.46, 9.39, 35.37], [0.98, 6.7, 35.37], [6.7, 6.71, 32.67], [0.57, 9.48, 32.03], [6.32, 9.86, 29.11], [0.6, 7.04, 29.73], [2.92, 4.0, 41.24], [4.88, 1.32, 40.88], [3.03, 1.33, 38.12], [4.81, 4.02, 38.5], [2.93, 4.02, 35.37], [4.89, 1.34, 35.37], [3.15, 1.34, 32.77], [4.88, 4.08, 32.22], [3.08, 4.59, 29.43], [4.64, 1.72, 30.02], [2.54, 14.73, 41.24], [4.5, 12.05, 40.88], [2.64, 12.06, 38.12], [4.42, 14.75, 38.5], [2.55, 14.75, 35.37], [4.5, 12.07, 35.37], [2.46, 11.97, 32.81], [4.18, 14.65, 32.15], [2.15, 15.06, 29.21], [3.94, 11.84, 30.33], [2.73, 9.36, 41.24], [4.69, 6.68, 40.88], [2.83, 6.69, 38.12], [4.61, 9.38, 38.5], [2.74, 9.39, 35.37], [4.69, 6.7, 35.37], [2.83, 6.68, 32.61], [4.73, 9.29, 32.5], [2.83, 9.06, 29.71], [5.05, 6.83, 30.1]], "largest_force_eV_per_A": 0.023}, "notes_on_the_results": {"warnings": ["Ba₃W₂O₉'s bare levels, and so the dipole, are those of its partly filled plane, and may be far from a real surface's. So may the line-up, where the crystals hardly bond.", "The joined cell has rearranged, moving an atom of O in Ba₃W₂O₉ by 1.5 Å, and another search could end elsewhere.", "In the joined cell, through much of the slab of PrHg, some distances between neighbours have changed by about 0.3 Å beyond any strain, so it may no longer have the structure that is named."]}, "run_times": ["structure search with the learned potential PET-MAD and D3 (228 atoms): 578 s on 16 vCPUs (AMD EPYC).", "r²SCAN+rVV10 potentials and edges of a bulk crystal in our DFT code (28 atoms): 11 s on 16 vCPUs (Intel Xeon).", "HSE06 band edges of a bulk crystal in our DFT code (28 atoms): 9 s on 60 vCPUs (AMD EPYC).", "r²SCAN+rVV10 relaxation of a slab in our DFT code, 5 runs (60 to 228 atoms): 111 to 3,684 s each on 16 vCPUs (AMD EPYC, Intel Xeon).", "r²SCAN+rVV10 single point of a slab in our DFT code (228 atoms): 558 s on 60 vCPUs (Intel Xeon).", "r²SCAN+rVV10 single point of a slab in our DFT code, 2 runs (60 to 168 atoms): 124 to 166 s each on 16 vCPUs (AMD EPYC, Intel Xeon)."]}